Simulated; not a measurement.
{"material": "P3₁21 BeF₂(10-10) on Pnma BaSi₂O₅(100)", "family": "junctions of semiconductors and insulators", "design": {"substrate": "BaSi2O5", "film": "BeF2", "fit": 1}, "method": "One abrupt interface between two stoichiometric slabs in vacuum, at 0 K, with the film strained to the substrate. Indices are on the axes of each space group's standard setting. Each crystal was relaxed beforehand in r²SCAN+rVV10 in VASP. The learned potential PET-MAD ranked its faces and endings, and with D3 chose the arrangement, and but for magnetic metals and some other magnets set the film's thinning and inner displacements and each slab's far face, which DFT holds as they are. r²SCAN+rVV10 in our DFT code (PAW, 480 eV, dipole correction) relaxed up to 6 Å on each side of the interface, and the same atoms of each slab alone, for up to three pairs of endings. The values are those of the pair with the highest work of separation less the cost of its two cuts, which is the potential's less what the bare slabs gain in DFT. That pair's bare film is then compared, by its shape, with a table, made once beforehand, of the substrates that this library's calculations relaxed for the same cut of its face. Here the most like of them lies clearly above the lowest in a cell that tiles this one, of those with no more paired anions. So the film is also started from that lowest slab, strained to fit, and relaxed and run in the same way as the search's. It ends 0.49 J/m² lower, so the work of separation, the film's bare levels and the dipole are that film's. The field that carries the film's band edges to the interface in the joined cell is still fitted with the search's own film. Band edges are those of the unstrained bulk crystals in HSE06, plus any spin–orbit shift, lined up by the atoms' potentials in each slab's middle, and followed to the interface along any field there. The spin–orbit shifts of BaSi₂O₅ are from r²SCAN in VASP.", "check_against_measurements": {"summary": "The valence offsets were compared with published measurements on 103 pairs, whatever face was measured, and the conduction offsets on 40, many of them derived from measured gaps. They were 0.91 and 0.93 eV off (root mean square). Half of the valence offsets were within 0.38 eV, but 19 missed by over 1 eV, and the worst by 3.9 eV. Sorted afterwards, those with a face that is said to be made neutral by a partly filled plane, or with a warning of a field, did no better than predicting no change, and those with a gap of over 6 eV were about 1.2 eV off. The work and the dipole are unchecked. About a fifth of the library was added after this comparison: most of its magnets, ordered alloys and semimetals, every crystal of over 24 atoms, and those with Pr, Nd or a noble gas.", "properties": {"valence offset": {"bar": "missed, with a mean error in a change of 0.92 eV, against a bar of 0.35 and 1.76 for predicting no change", "least_change_taken_as_resolved": "0.95 eV"}, "conduction offset": {"bar": "missed, with a mean error in a change of 0.70 eV, against a bar of 0.35 and 1.42 for predicting no change", "least_change_taken_as_resolved": "0.95 eV"}}}, "warnings": ["Only those faces of BaSi₂O₅ that have small cells were tried, so it may have one of lower energy.", "Nothing tests how far the two crystals would react in time, or whether this interface could be grown. Other faces, endings or oxygen contents can give very different values."], "caution": "Some of these results are doubtful; see the notes after them.", "substrate": {"formula": "BaSi2O5", "space_group": "Pnma", "lattice_lengths_A": [13.518, 7.658, 4.581], "face": "(100)", "cells_in_the_ending": 1, "outer_planes_before_relaxing": "Ba, O₂ at 0.6 Å, Si₂O at 1.8 Å, O₂ at 2.4 Å", "on_the_relaxed_bare_face": "each element's outermost atom lies at a depth of 0.0 Å for Ba, 0.3 Å for O and 1.6 Å for Si", "hse06_gap_eV": 6.68, "r2scan_rvv10_gap_without_spin_orbit_coupling_eV": 5.45, "spin_orbit_coupling_included": true, "bare_ionisation_energy_eV": 6.07, "bare_electron_affinity_eV": -0.61}, "film": {"formula": "BeF2", "space_group": "P3_121", "lattice_lengths_A": [4.613, 4.613, 5.093], "face": "(10-10)", "cells_in_the_ending": 1, "outer_planes_before_relaxing": "F, Be at 0.5 Å, F at 1.0 Å, F at 1.6 Å", "on_the_relaxed_bare_face": "each element's outermost atom lies at a depth of 0.0 Å for F and 0.8 Å for Be", "note": "The lattice lengths are the unstrained crystal's, and the bare levels the strained film's.", "hse06_gap_eV": 11.07, "r2scan_rvv10_gap_without_spin_orbit_coupling_eV": 9.47, "spin_orbit_coupling_included": false, "bare_ionisation_energy_eV": 11.66, "bare_electron_affinity_eV": 0.59}, "fit": "3 cells of BeF₂(10-10) on 2 of BaSi₂O₅(100), with [1-210] along [001], in 70.2 Å² and 231 atoms; the film is strained by +0.2% and −0.7% in the plane and +0.4% along its normal", "values": {"valence_offset_eV": -3.08, "conduction_offset_eV": 1.31, "work_of_separation_J_per_m2": 0.63, "shortest_distance_across_A": 1.49, "interface_dipole_eV": 2.51, "alignment": "straddling (type I), with the lower conduction edge in BaSi₂O₅ and the higher valence edge in BaSi₂O₅"}, "standard_errors": {}, "definitions": {"valence_offset_eV": "The film's valence edge less the substrate's.", "conduction_offset_eV": "The film's conduction edge less the substrate's.", "work_of_separation_J_per_m2": "The energy to part the interface into two relaxed slabs, with the film still strained.", "shortest_distance_across_A": "The shortest distance between an atom of the substrate and one of the film.", "interface_dipole_eV": "How far joining raises the film's levels against the substrate's, from where a common vacuum level puts them."}, "search": ["the learned potential PET-MAD, with D3's dispersion, relaxed 32 placings of 2 pairs of endings, and has a work of separation of 1.15 J/m² for this one, against its own bare slabs", "BaSi₂O₅ ends, before relaxing and in one cell of its face, in Ba, O₂ at 0.6 Å, Si₂O at 1.8 Å, O₂ at 2.4 Å", "BeF₂ ends, before relaxing and in one cell of its face, in F, Be at 0.5 Å, F at 1.0 Å, F at 1.6 Å", "BeF₂ is chiral, and the search may have laid it in either hand"], "other_endings": ["with BeF₂ ending in F, BeF at 0.6 Å, BeF at 1.1 Å, F at 1.7 Å, the search's own cells rank 0.79 J/m² behind in the same DFT, and that pair was taken no further"], "bonding": "shortest distance across 1.49 Å (Be–O, the film's atom first); contacts within 1.17 times their covalent radii and 0.7 Å of both atoms' shortest: Be–O 4.3 per nm² at 1.49–1.62 Å, F–Ba 12.8 per nm² at 2.47–3.06 Å, Be–Ba 1.4 per nm² at 3.29 Å", "structure": {"cell_A": [[4.581, 0.0, 0.0], [0.0, 15.316, 0.0], [0.0, 0.0, 53.76]], "symbols": "Ba O O O Si Si O O O O Si Si O O O Ba Ba O O O Si Si O O O O Si Si O O O Ba Ba O O O Si Si O O O O Si Si O O O Ba Ba O O O Si Si O O O O Si Si O O O Ba Ba O O O Si Si O O O O Si Si O O O Ba Ba O O O Si Si O O O O Si Si O O O Ba F F Be Be F F F Be F F F Be Be F F F Be F F F Be Be F F F Be F F F Be Be F F F Be F F F Be Be F F F Be F F F Be Be F F F Be F F F Be Be F F F Be F F F Be Be F F F Be F F F Be Be F F F Be F F F Be Be F F F Be F F F Be Be F F F Be F F F Be Be F F F Be F F F Be Be F F F Be F F F Be Be F F F Be F F F Be Be F F F Be F", "substrate_atoms": 96, "positions_from_the_learned_potential_A": [[3.26, 1.92, 7.45], [1.18, 3.42, 7.8], [1.18, 0.41, 7.8], [0.2, 5.74, 8.78], [0.65, 7.28, 9.06], [0.65, 4.21, 9.06], [3.88, 3.43, 9.58], [3.88, 0.41, 9.59], [1.59, 4.27, 10.41], [1.59, 7.21, 10.41], [2.92, 0.36, 10.91], [2.92, 3.47, 10.91], [2.48, 1.92, 11.19], [3.5, 4.11, 12.23], [3.5, 7.38, 12.23], [1.0, 5.74, 12.8], [3.58, 1.91, 13.97], [1.08, 3.55, 14.54], [1.08, 0.28, 14.54], [2.15, 5.74, 15.57], [1.67, 7.29, 15.86], [1.67, 4.2, 15.86], [2.99, 3.38, 16.36], [2.99, 0.45, 16.36], [0.7, 4.28, 17.18], [0.7, 7.21, 17.18], [3.96, 0.37, 17.67], [3.96, 3.46, 17.67], [4.44, 1.91, 17.97], [3.37, 4.11, 18.99], [3.37, 7.38, 18.99], [1.29, 5.74, 19.56], [3.29, 1.91, 20.73], [1.21, 3.64, 21.38], [1.33, 0.25, 21.13], [0.13, 5.77, 22.56], [0.68, 7.29, 22.78], [0.64, 4.22, 22.73], [3.93, 3.37, 23.23], [4.1, 0.52, 22.93], [1.63, 4.22, 24.04], [1.72, 7.18, 24.06], [3.1, 0.29, 24.19], [2.88, 3.25, 24.47], [2.37, 1.73, 24.46], [3.35, 3.77, 25.91], [3.45, 7.55, 25.95], [1.37, 5.55, 26.4], [3.26, 9.57, 7.45], [1.18, 11.08, 7.8], [1.18, 8.07, 7.8], [0.2, 13.4, 8.78], [0.65, 14.93, 9.06], [0.65, 11.87, 9.06], [3.88, 11.09, 9.58], [3.88, 8.06, 9.59], [1.59, 11.93, 10.41], [1.59, 14.87, 10.41], [2.92, 8.02, 10.91], [2.92, 11.13, 10.91], [2.48, 9.57, 11.19], [3.5, 11.76, 12.23], [3.5, 15.04, 12.23], [1.0, 13.4, 12.8], [3.58, 9.57, 13.97], [1.08, 11.21, 14.54], [1.08, 7.94, 14.54], [2.15, 13.4, 15.57], [1.67, 14.94, 15.86], [1.67, 11.86, 15.86], [2.99, 11.03, 16.36], [2.99, 8.11, 16.36], [0.7, 11.94, 17.18], [0.7, 14.86, 17.18], [3.96, 8.03, 17.67], [3.96, 11.11, 17.67], [4.44, 9.57, 17.97], [3.37, 11.76, 18.99], [3.37, 15.04, 18.99], [1.29, 13.4, 19.56], [3.29, 9.57, 20.73], [0.95, 11.07, 21.37], [1.25, 7.86, 21.42], [0.16, 13.43, 22.13], [0.77, 14.91, 22.46], [0.38, 11.87, 22.61], [3.51, 11.28, 23.08], [4.01, 8.19, 23.34], [1.2, 11.9, 24.01], [1.83, 14.7, 23.67], [2.94, 8.16, 24.57], [2.59, 11.21, 24.44], [2.33, 9.64, 24.72], [3.1, 11.94, 25.74], [3.75, 14.95, 25.44], [1.42, 14.24, 26.54], [0.17, 8.3, 46.31], [3.7, 5.6, 46.14], [2.52, 6.17, 45.44], [0.07, 9.53, 45.57], [1.4, 5.23, 45.31], [2.5, 7.4, 44.62], [4.09, 9.3, 44.09], [3.38, 8.08, 43.52], [4.33, 6.96, 43.03], [2.49, 8.58, 42.36], [1.68, 5.83, 41.9], [0.26, 6.38, 41.69], [2.54, 9.76, 41.36], [3.97, 5.2, 41.16], [0.22, 7.53, 40.66], [2.0, 9.24, 40.01], [1.1, 8.08, 39.51], [2.0, 6.92, 39.02], [0.22, 8.61, 38.37], [3.97, 5.84, 37.88], [2.54, 6.38, 37.68], [0.25, 9.77, 37.34], [1.68, 5.2, 37.15], [2.51, 7.53, 36.65], [4.29, 9.24, 36.0], [3.39, 8.08, 35.5], [4.29, 6.92, 35.01], [2.51, 8.61, 34.36], [1.68, 5.84, 33.87], [0.25, 6.38, 33.67], [2.54, 9.77, 33.33], [3.97, 5.2, 33.14], [0.22, 7.53, 32.64], [1.91, 9.3, 31.99], [1.03, 8.14, 31.48], [2.0, 7.09, 30.9], [0.06, 8.54, 30.34], [4.0, 5.84, 30.22], [2.65, 6.39, 29.73], [0.09, 9.75, 29.38], [1.69, 5.19, 29.27], [2.96, 7.15, 28.43], [3.91, 9.48, 27.99], [3.88, 7.98, 27.43], [0.7, 7.52, 27.69], [0.17, 3.2, 46.31], [3.7, 0.5, 46.14], [2.52, 1.06, 45.44], [0.07, 4.43, 45.57], [1.4, 0.13, 45.31], [2.5, 2.3, 44.62], [4.09, 4.2, 44.09], [3.38, 2.97, 43.52], [4.33, 1.86, 43.03], [2.49, 3.48, 42.36], [1.68, 0.72, 41.9], [0.26, 1.27, 41.69], [2.54, 4.66, 41.36], [3.97, 0.1, 41.16], [0.22, 2.43, 40.66], [2.0, 4.13, 40.01], [1.1, 2.97, 39.51], [2.0, 1.81, 39.02], [0.22, 3.51, 38.37], [3.97, 0.73, 37.88], [2.54, 1.27, 37.68], [0.25, 4.67, 37.34], [1.68, 0.1, 37.15], [2.51, 2.43, 36.65], [4.29, 4.13, 36.0], [3.39, 2.97, 35.5], [4.29, 1.81, 35.01], [2.51, 3.51, 34.36], [1.68, 0.73, 33.87], [0.25, 1.27, 33.67], [2.54, 4.67, 33.33], [3.97, 0.1, 33.14], [0.22, 2.43, 32.64], [1.95, 4.17, 31.99], [1.06, 3.01, 31.49], [1.96, 2.02, 30.76], [0.08, 3.51, 30.41], [3.9, 0.86, 30.04], [2.56, 1.39, 29.49], [0.21, 4.74, 29.54], [1.57, 0.21, 29.09], [2.86, 2.31, 28.26], [4.2, 4.44, 28.13], [3.87, 3.01, 27.25], [0.54, 2.29, 27.01], [0.17, 13.41, 46.31], [3.7, 10.71, 46.14], [2.52, 11.27, 45.44], [0.07, 14.64, 45.57], [1.4, 10.34, 45.31], [2.5, 12.51, 44.62], [4.09, 14.41, 44.09], [3.38, 13.18, 43.52], [4.33, 12.07, 43.03], [2.49, 13.69, 42.36], [1.68, 10.93, 41.9], [0.26, 11.48, 41.69], [2.54, 14.87, 41.36], [3.97, 10.31, 41.16], [0.22, 12.64, 40.66], [2.0, 14.34, 40.01], [1.1, 13.18, 39.51], [2.0, 12.02, 39.02], [0.22, 13.72, 38.37], [3.97, 10.94, 37.88], [2.54, 11.48, 37.68], [0.25, 14.88, 37.34], [1.68, 10.31, 37.15], [2.51, 12.64, 36.65], [4.29, 14.34, 36.0], [3.39, 13.18, 35.5], [4.29, 12.02, 35.01], [2.51, 13.72, 34.36], [1.68, 10.94, 33.87], [0.25, 11.48, 33.67], [2.54, 14.88, 33.33], [3.97, 10.31, 33.14], [0.22, 12.64, 32.64], [1.99, 14.36, 31.99], [1.05, 13.24, 31.48], [1.91, 12.17, 30.78], [0.11, 13.84, 30.43], [3.87, 10.85, 30.09], [2.49, 11.35, 29.63], [0.08, 15.01, 29.43], [1.56, 10.17, 29.23], [2.8, 12.15, 28.31], [4.01, 14.57, 28.15], [3.68, 11.8, 27.11], [0.52, 11.91, 27.34]], "relaxed_positions_A": [[3.26, 1.92, 7.45], [1.18, 3.42, 7.8], [1.18, 0.41, 7.8], [0.2, 5.74, 8.78], [0.65, 7.28, 9.06], [0.65, 4.21, 9.06], [3.88, 3.43, 9.58], [3.88, 0.41, 9.59], [1.59, 4.27, 10.41], [1.59, 7.21, 10.41], [2.92, 0.36, 10.91], [2.92, 3.47, 10.91], [2.48, 1.92, 11.19], [3.5, 4.11, 12.23], [3.5, 7.38, 12.23], [1.0, 5.74, 12.8], [3.58, 1.91, 13.97], [1.08, 3.55, 14.54], [1.08, 0.28, 14.54], [2.15, 5.74, 15.57], [1.67, 7.29, 15.86], [1.67, 4.2, 15.86], [2.99, 3.38, 16.36], [2.99, 0.45, 16.36], [0.7, 4.28, 17.18], [0.7, 7.21, 17.18], [3.96, 0.37, 17.67], [3.96, 3.46, 17.67], [4.44, 1.91, 17.97], [3.37, 4.11, 18.99], [3.37, 7.38, 18.99], [1.29, 5.74, 19.56], [3.29, 1.91, 20.73], [1.2, 3.63, 21.39], [1.33, 0.25, 21.13], [0.11, 5.76, 22.57], [0.68, 7.28, 22.78], [0.62, 4.21, 22.73], [3.9, 3.37, 23.23], [4.1, 0.54, 22.94], [1.61, 4.2, 24.05], [1.72, 7.15, 24.06], [3.1, 0.29, 24.2], [2.87, 3.25, 24.48], [2.39, 1.72, 24.51], [3.34, 3.8, 25.9], [3.44, 7.56, 25.95], [1.35, 5.57, 26.38], [3.26, 9.57, 7.45], [1.18, 11.08, 7.8], [1.18, 8.07, 7.8], [0.2, 13.4, 8.78], [0.65, 14.93, 9.06], [0.65, 11.87, 9.06], [3.88, 11.09, 9.58], [3.88, 8.06, 9.59], [1.59, 11.93, 10.41], [1.59, 14.87, 10.41], [2.92, 8.02, 10.91], [2.92, 11.13, 10.91], [2.48, 9.57, 11.19], [3.5, 11.76, 12.23], [3.5, 15.04, 12.23], [1.0, 13.4, 12.8], [3.58, 9.57, 13.97], [1.08, 11.21, 14.54], [1.08, 7.94, 14.54], [2.15, 13.4, 15.57], [1.67, 14.94, 15.86], [1.67, 11.86, 15.86], [2.99, 11.03, 16.36], [2.99, 8.11, 16.36], [0.7, 11.94, 17.18], [0.7, 14.86, 17.18], [3.96, 8.03, 17.67], [3.96, 11.11, 17.67], [4.44, 9.57, 17.97], [3.37, 11.76, 18.99], [3.37, 15.04, 18.99], [1.29, 13.4, 19.56], [3.29, 9.57, 20.73], [0.97, 11.08, 21.39], [1.25, 7.86, 21.43], [0.14, 13.44, 22.15], [0.77, 14.92, 22.46], [0.39, 11.88, 22.63], [3.53, 11.27, 23.09], [4.01, 8.19, 23.34], [1.22, 11.94, 24.02], [1.83, 14.71, 23.67], [2.92, 8.15, 24.55], [2.59, 11.2, 24.44], [2.29, 9.62, 24.68], [3.12, 11.88, 25.77], [3.76, 14.9, 25.43], [1.43, 14.16, 26.51], [0.15, 8.3, 46.28], [3.67, 5.61, 46.11], [2.5, 6.17, 45.42], [0.04, 9.54, 45.54], [1.38, 5.24, 45.28], [2.47, 7.41, 44.6], [4.07, 9.31, 44.06], [3.35, 8.08, 43.5], [4.31, 6.97, 43.0], [2.46, 8.58, 42.34], [1.66, 5.83, 41.87], [0.23, 6.38, 41.66], [2.51, 9.76, 41.33], [3.95, 5.21, 41.13], [0.19, 7.54, 40.63], [1.97, 9.24, 39.99], [1.08, 8.08, 39.49], [1.98, 6.92, 38.99], [0.19, 8.62, 38.34], [3.95, 5.84, 37.85], [2.52, 6.38, 37.65], [0.22, 9.78, 37.32], [1.66, 5.21, 37.12], [2.48, 7.54, 36.62], [4.26, 9.24, 35.98], [3.37, 8.08, 35.48], [4.27, 6.92, 34.98], [2.48, 8.62, 34.34], [1.66, 5.84, 33.84], [0.23, 6.38, 33.65], [2.52, 9.78, 33.31], [3.95, 5.21, 33.11], [0.19, 7.54, 32.61], [1.88, 9.31, 31.97], [1.01, 8.14, 31.45], [1.99, 7.08, 30.9], [0.05, 8.54, 30.31], [3.99, 5.84, 30.23], [2.65, 6.39, 29.72], [0.09, 9.75, 29.36], [1.68, 5.2, 29.26], [2.95, 7.17, 28.44], [3.89, 9.51, 27.98], [3.86, 8.0, 27.42], [0.68, 7.55, 27.7], [0.15, 3.2, 46.28], [3.67, 0.5, 46.11], [2.5, 1.06, 45.42], [0.04, 4.43, 45.54], [1.38, 0.13, 45.28], [2.47, 2.3, 44.6], [4.07, 4.2, 44.06], [3.35, 2.97, 43.5], [4.31, 1.86, 43.0], [2.46, 3.48, 42.34], [1.66, 0.73, 41.87], [0.23, 1.28, 41.66], [2.51, 4.66, 41.33], [3.95, 0.1, 41.13], [0.19, 2.43, 40.63], [1.97, 4.14, 39.99], [1.08, 2.97, 39.49], [1.98, 1.82, 38.99], [0.19, 3.51, 38.34], [3.95, 0.74, 37.85], [2.52, 1.27, 37.65], [0.22, 4.67, 37.32], [1.66, 0.1, 37.12], [2.48, 2.43, 36.62], [4.26, 4.14, 35.98], [3.37, 2.97, 35.48], [4.27, 1.82, 34.98], [2.48, 3.51, 34.34], [1.66, 0.74, 33.84], [0.23, 1.27, 33.65], [2.52, 4.67, 33.31], [3.95, 0.1, 33.11], [0.19, 2.43, 32.61], [1.92, 4.17, 31.97], [1.04, 3.0, 31.46], [1.95, 1.99, 30.76], [0.08, 3.51, 30.37], [3.9, 0.85, 30.01], [2.55, 1.39, 29.47], [0.2, 4.75, 29.53], [1.57, 0.21, 29.05], [2.85, 2.34, 28.27], [4.17, 4.49, 28.12], [3.85, 3.05, 27.25], [0.54, 2.36, 27.04], [0.15, 13.41, 46.28], [3.67, 10.71, 46.11], [2.5, 11.28, 45.42], [0.04, 14.64, 45.54], [1.38, 10.34, 45.28], [2.47, 12.51, 44.6], [4.07, 14.41, 44.06], [3.35, 13.19, 43.5], [4.31, 12.07, 43.0], [2.46, 13.69, 42.34], [1.66, 10.94, 41.87], [0.23, 11.49, 41.66], [2.51, 14.87, 41.33], [3.95, 10.31, 41.13], [0.19, 12.64, 40.63], [1.97, 14.35, 39.99], [1.08, 13.19, 39.49], [1.98, 12.03, 38.99], [0.19, 13.72, 38.34], [3.95, 10.95, 37.85], [2.52, 11.49, 37.65], [0.22, 14.88, 37.32], [1.66, 10.31, 37.12], [2.48, 12.64, 36.62], [4.26, 14.35, 35.98], [3.37, 13.19, 35.48], [4.27, 12.03, 34.98], [2.48, 13.72, 34.34], [1.66, 10.95, 33.84], [0.23, 11.49, 33.65], [2.52, 14.88, 33.31], [3.95, 10.31, 33.11], [0.19, 12.64, 32.61], [1.96, 14.37, 31.97], [1.03, 13.24, 31.46], [1.9, 12.15, 30.79], [0.12, 13.84, 30.39], [3.87, 10.85, 30.1], [2.49, 11.35, 29.64], [0.08, 15.01, 29.39], [1.57, 10.16, 29.24], [2.8, 12.14, 28.33], [4.01, 14.56, 28.12], [3.69, 11.73, 27.14], [0.53, 11.85, 27.38]], "largest_force_eV_per_A": 0.056}, "notes_on_the_results": {"warnings": ["The joined cell has rearranged, moving an atom of Be in BeF₂ by 1.5 Å, and another search could end elsewhere.", "The crystals have begun to react or mix, and the values include that. These atoms have lost at least half of their shortest bonds to their own crystal, and are bonded to the other: 1 F of BeF₂ (from Be to Ba).", "Alone, the slab of BeF₂ has rearranged, moving an atom of Be by 1.7 Å. Its bare levels are that slab's, and the work is measured against it.", "The joined cell is the search's own, and wasn't started again from the lower bare film, so it may not be the lowest. A lower one would have a higher work, and could have another line-up and dipole.", "The comparison with measurements had each search's own bare slabs and joined cell, so it doesn't test a work that is found this way."]}, "run_times": ["structure search with the learned potential PET-MAD and D3 (231 atoms): 901 s on 16 vCPUs (AMD EPYC).", "r²SCAN+rVV10 potentials and edges of a bulk crystal in our DFT code, 2 runs (9 to 32 atoms): 5 to 9 s each on 16 vCPUs (AMD EPYC).", "HSE06 band edges of a bulk crystal in our DFT code (32 atoms): 20 s on 60 vCPUs (Intel Xeon).", "HSE06 band edges of a bulk crystal in our DFT code (9 atoms): 9 s on 16 vCPUs (AMD EPYC).", "r²SCAN+rVV10 relaxation of a slab in our DFT code, 5 runs (96 to 231 atoms): 176 to 1,433 s each on 16 vCPUs (Intel Xeon).", "r²SCAN+rVV10 single point of a slab in our DFT code, 5 runs (96 to 231 atoms): 51 to 352 s each on 16 vCPUs (AMD EPYC, Intel Xeon).", "r²SCAN+rVV10 relaxation of the film that starts from the table's slab in our DFT code (135 atoms): 194 s on 16 vCPUs (Intel Xeon).", "r²SCAN+rVV10 single point of the film that starts from the table's slab in our DFT code (135 atoms): 66 s on 16 vCPUs (Intel Xeon).", "HSE06 band edges of BaSi₂O₅, at listed points and over the zone, in our DFT code (32 atoms): 20 s on 16 vCPUs (AMD EPYC).", "HSE06 band edges of BeF₂, at listed points and over the zone, in our DFT code (9 atoms): 12 s on 16 vCPUs (AMD EPYC)."]}